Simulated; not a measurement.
{"formula": "Sr2Ag2In", "space_group": "C2/c", "property": "plasma frequency and Fermi velocity", "method": {"name": "r²SCAN", "program": "The DFT code and BoltzTraP2 26.3.1", "known_error": "In our tests on 28 metals, its plasma frequencies missed the measured ones by 13% in the median and were mostly too high, most of all in the magnets Fe and FeSn, at 1.7 and 2.6 times the measured."}, "notes": ["BoltzTraP2 interpolated the bands from 1507 irreducible k-points. The sums over the Fermi surface are at 300 K, without spin–orbit coupling. The plasma frequency is Drude's, unscreened. All electrons are taken to have one mean free path λ, which isn't calculated. Correlations that make electrons heavier are left out."], "caution": "The crystal's structure or ground state is in some doubt; see the notes after the results.", "values": {"plasma_frequency_eV": 2.9, "rms_fermi_velocity_1e5_m_per_s": 3.8, "resistivity_times_mean_free_path_1e-16_ohm_m2": 24.6, "lowest_plasma_frequency_eV": 2.59, "highest_plasma_frequency_eV": 3.28, "resistivity_times_mean_free_path_along_best_axis_1e-16_ohm_m2": 20.6, "resistivity_times_mean_free_path_along_worst_axis_1e-16_ohm_m2": 28.9}, "structure": {"cell": {"a": 10.689, "b": 6.164, "c": 8.856, "beta": 103.8}, "sites": [["Sr", "8f", 0.1494, 0.1445, 0.1492], ["Ag", "8f", 0.134, 0.3657, 0.4956], ["In", "4e", 0, 0.659, 0.25]], "relaxed_in": "r²SCAN", "starting_structure": "a guess, made by putting other elements into another crystal's structure, and relaxing or resizing it with learned potentials"}, "ground_state": {"method": "r²SCAN", "program": "dft", "energy_above_hull_meV_per_atom": 1, "magnetic_order": "none"}, "notes_on_the_results": {"notes": ["The plasma frequency is 3.28 eV at 19° from [10−1], 2.78 along b and 2.59 at 8° from [101], with a root mean square of 2.90. On their own k-mesh, these sums have 0.63 states per eV and atom at the Fermi level.", "The resistivity times λ is 20.6 × 10⁻¹⁶ Ω m² at 17° from c, 25.8 along b and 28.9 at 17° from the normal to the bc plane, with a harmonic mean of 24.6.", "The remaining notes are on the crystal's structure and ground state.", "Learned potentials relaxed some other structures of this formula and put them higher, and DFT didn't calculate them, so one may still be lower."]}, "run_times": {"this_property": ["r²SCAN single point with band energies, 8 runs (10 atoms, 192 k-points): from 17 s (bands at 82 k-points) to 35 s (bands at 320 k-points) on 16 vCPUs (AMD EPYC), summing to 4.0 min.", "BoltzTraP2, band interpolation and Boltzmann transport, 4 runs (10 atoms): from 4 s (4 bands, 82 irreducible k-points) to 15 s (5 bands, 1,507 irreducible k-points) on 4 vCPUs (AMD EPYC), summing to 29 s.", "Together these used 65 vCPU-minutes."]}}